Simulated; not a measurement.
{"step": "Al(CH3CH(CH2)CH3)F2* → AlF2* + CH3CH(CH2)CH3*", "abbreviations": {"CH3CH(CH2)CH3": "isobutyl, C4H9"}, "face": "D0₂₃-ZrAl₃(110)", "method": "r²SCAN+rVV10 single points in two plane-wave PAW programs, our DFT code and VASP 6.6.1 (at 600 eV, mostly on its GW or hard potentials, with real-space projectors and from a rough start in RPBE), on a saddle and the minima on its two sides, as rev-vdW-DF2 made them from a learned potential's path. They share the slab of 84 atoms, the k-mesh and the smearing. Both values are without spin, so that they can be compared. rev-vdW-DF2 found no moment at the saddle, though r²SCAN may have a lower, magnetic state. The minima needn't be the lowest states of the reactants and products, and a star marks what is adsorbed. This tests the programs, and says nothing of the functional's own error.", "bonded": {"before": "Al to 3 Al and 1 Zr; C to 1 Al; F to 1 Al", "top": "Al to 4 Al and 1 Zr; C to 1 Al; F to 1 Al", "after": "Al to 4 Al and 1 Zr; C to 1 Al; F to 1 Al"}, "top_above_the_minimum_before_it_eV": {"our DFT code": 0.054, "VASP": 0.056, "difference": "0.002 eV, of values near zero"}, "top_above_the_minimum_after_it_eV": {"our DFT code": 0.04, "VASP": 0.037, "difference": "0.003 eV, of values near zero"}, "run_times": ["r²SCAN+rVV10 single point on a slab in our DFT code, with a search for lower electronic states, 3 runs (100 atoms): 253 to 503 s each on 16 vCPUs (Intel Xeon)."]}